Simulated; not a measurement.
{"series": "Wet etching by H₃O⁺ (hydrolysis), with 6 further water molecules: M(OH)₃–OM(OH)₃", "what_changes": "the element M", "about": "These values are gathered from the members' own records, and the series may have further members that aren't given here. A pair of members is compared in the methods that have both. The methods disagree on it if two put it in opposite orders, each by more than any stated margin, and it's otherwise too close to tell if one is within that margin. Signs are counted likewise. A percentage is null where the mean size is within the margin. Agreement between methods doesn't show that they're right.", "quantities": [{"quantity": "the free-energy barrier at 25 °C, in kJ/mol, as the largest rise from the separate reactants, their complex or an intermediate", "methods_and_checks": ["Each cluster is a free molecule, whose name gives the bond that breaks after a dash, or as atoms 1 and 2 of its SMILES, and one step's rate isn't a film's etch rate. The functionals' values are def2-TZVPD single points by PySCF 2.15.1, in SMD water unless another continuum is named, on B3LYP-D4's structures, which a learned potential proposed, and with B3LYP-D4's vibrations. Any CCSD(T) is Psi4 1.11's DLPNO, with MP2's correction to the basis limit and ωB97M-V's solvation. The separate reactants are the cluster alone, and the etchant with its waters, each at 1 mol/L but for water, which is pure. Every method's barrier is along the path whose top is the lowest found by ωB97M-V, though it may start from a minimum beside that path, and every method's highest free energy is on that same path, which needn't be the lowest by the other methods. These calculations missed their check against measurements. ωB97M-V's barriers are 13 kJ/mol (17%) off on average for molecules in water, and order 49 of 53 clearly different pairs rightly, but its differences are about as far off as the measured ones are large. Against films' etch rates it's 27 kJ/mol (30%) off for Si, Ge and their compounds, and 44 (54%) too low for metals' oxides. It orders only 24 of 35 clear pairs of films rightly, and wrongly makes nitride faster than silica in dilute HF, and Ge slower than Si in H₂O₂.", {"for": ["Si(OH)₃–OSi(OH)₃", "Ge(OH)₃–OGe(OH)₃"], "about": "H₃O⁺ has to stay beside the bond, and one of its own few waters attacks, so its barrier is probably higher than in a bath. "}, "Water's own path also runs in such a bath, so a barrier above water's doesn't mean that this etchant slows the step.", {"for": ["Sn(OH)₃–OSn(OH)₃", "Ti(OH)₃–OTi(OH)₃", "Zr(OH)₃–OZr(OH)₃", "Hf(OH)₃–OHf(OH)₃"], "about": "A metal starts with at most four neighbours here, fewer than it has in many solids, and so may react far more easily than its film. Its levels include its uptake of water, which is taken to be fast, so they aren't like for like with a nonmetal's. It can take up only the case's own few waters, which it shares with any second metal, so it may still have too few."}], "members": [{"member": "Si(OH)₃–OSi(OH)₃", "note": "Associative. Its record lists a doubt.", "PBE0-D3(BJ)": 79.1, "r²SCAN-D4": 70.9, "LC-ωPBE-D3(BJ)": 83.6, "ωB97M-V in C-PCM": 83.6}, {"member": "Ge(OH)₃–OGe(OH)₃", "note": "Associative.", "PBE0-D3(BJ)": 44.0, "r²SCAN-D4": 36.4, "LC-ωPBE-D3(BJ)": 54.3, "ωB97M-V in C-PCM": 57.8}, {"member": "Sn(OH)₃–OSn(OH)₃", "note": "Hydrolysis.", "ωB97M-V": 62.2, "PBE0-D3(BJ)": 50.8, "r²SCAN-D4": 50.4, "LC-ωPBE-D3(BJ)": 60.6, "ωB97M-V in C-PCM": 75.5}, {"member": "Ti(OH)₃–OTi(OH)₃", "note": "Hydrolysis.", "ωB97M-V": 52.3, "PBE0-D3(BJ)": 50.4, "r²SCAN-D4": 59.2, "LC-ωPBE-D3(BJ)": 43.4, "ωB97M-V in C-PCM": 55.1}, {"member": "Zr(OH)₃–OZr(OH)₃", "note": "Hydrolysis.", "ωB97M-V": 63.2, "PBE0-D3(BJ)": 66.2, "r²SCAN-D4": 59.5, "LC-ωPBE-D3(BJ)": 65.6, "ωB97M-V in C-PCM": 71.5}, {"member": "Hf(OH)₃–OHf(OH)₃", "note": "Hydrolysis.", "ωB97M-V": 62.3, "PBE0-D3(BJ)": 63.7, "r²SCAN-D4": 58.0, "LC-ωPBE-D3(BJ)": 63.9, "ωB97M-V in C-PCM": 80.7}]}, {"quantity": "the path's highest free energy above the separate reactants at 25 °C, in kJ/mol", "methods_and_checks": ["Each cluster is a free molecule, whose name gives the bond that breaks after a dash, or as atoms 1 and 2 of its SMILES, and one step's rate isn't a film's etch rate. The functionals' values are def2-TZVPD single points by PySCF 2.15.1, in SMD water unless another continuum is named, on B3LYP-D4's structures, which a learned potential proposed, and with B3LYP-D4's vibrations. Any CCSD(T) is Psi4 1.11's DLPNO, with MP2's correction to the basis limit and ωB97M-V's solvation. The separate reactants are the cluster alone, and the etchant with its waters, each at 1 mol/L but for water, which is pure. Every method's barrier is along the path whose top is the lowest found by ωB97M-V, though it may start from a minimum beside that path, and every method's highest free energy is on that same path, which needn't be the lowest by the other methods. These calculations missed their check against measurements. ωB97M-V's barriers are 13 kJ/mol (17%) off on average for molecules in water, and order 49 of 53 clearly different pairs rightly, but its differences are about as far off as the measured ones are large. Against films' etch rates it's 27 kJ/mol (30%) off for Si, Ge and their compounds, and 44 (54%) too low for metals' oxides. It orders only 24 of 35 clear pairs of films rightly, and wrongly makes nitride faster than silica in dilute HF, and Ge slower than Si in H₂O₂.", {"for": ["Si(OH)₃–OSi(OH)₃", "Ge(OH)₃–OGe(OH)₃"], "about": "H₃O⁺ has to stay beside the bond, and one of its own few waters attacks, so its barrier is probably higher than in a bath. "}, "Water's own path also runs in such a bath, so a barrier above water's doesn't mean that this etchant slows the step.", {"for": ["Sn(OH)₃–OSn(OH)₃", "Ti(OH)₃–OTi(OH)₃", "Zr(OH)₃–OZr(OH)₃", "Hf(OH)₃–OHf(OH)₃"], "about": "A metal starts with at most four neighbours here, fewer than it has in many solids, and so may react far more easily than its film. Its levels include its uptake of water, which is taken to be fast, so they aren't like for like with a nonmetal's. It can take up only the case's own few waters, which it shares with any second metal, so it may still have too few."}], "members": [{"member": "Si(OH)₃–OSi(OH)₃", "PBE0-D3(BJ)": 79.1, "r²SCAN-D4": 70.9, "LC-ωPBE-D3(BJ)": 83.6, "ωB97M-V in C-PCM": 83.6}, {"member": "Ge(OH)₃–OGe(OH)₃", "PBE0-D3(BJ)": 44.0, "r²SCAN-D4": 36.4, "LC-ωPBE-D3(BJ)": 54.3, "ωB97M-V in C-PCM": 57.8}, {"member": "Sn(OH)₃–OSn(OH)₃", "ωB97M-V": -64.5, "PBE0-D3(BJ)": -52.2, "r²SCAN-D4": -87.9, "LC-ωPBE-D3(BJ)": -59.2, "ωB97M-V in C-PCM": -62.5}, {"member": "Ti(OH)₃–OTi(OH)₃", "ωB97M-V": 12.7, "PBE0-D3(BJ)": 36.7, "r²SCAN-D4": 23.5, "LC-ωPBE-D3(BJ)": 15.9, "ωB97M-V in C-PCM": 9.2}, {"member": "Zr(OH)₃–OZr(OH)₃", "ωB97M-V": -71.1, "PBE0-D3(BJ)": -37.6, "r²SCAN-D4": -65.6, "LC-ωPBE-D3(BJ)": -62.5, "ωB97M-V in C-PCM": -107.1}, {"member": "Hf(OH)₃–OHf(OH)₃", "ωB97M-V": -94.7, "PBE0-D3(BJ)": -60.6, "r²SCAN-D4": -87.3, "LC-ωPBE-D3(BJ)": -86.5, "ωB97M-V in C-PCM": -125.1}]}]}